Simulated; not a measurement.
{"reaction": "Ir(acac)(cod) + HN(CH3)2 → Ir(N(CH3)2)(cod) + Hacac", "what": "Protolysis in the gas: the N(CH3)2 of HN(CH3)2 takes the place of acac on Ir, and that leaves with its H.", "abbreviations": {"Hacac": "acetylacetone (enol), C5H8O2", "acac": "acetylacetonate, C5H7O2", "cod": "1,5-cyclooctadiene, C8H12"}, "about": "One reaction of two uncharged molecules in the gas. The first is a precursor for atomic layer or chemical vapour deposition, a fragment of one or the product of its earlier exchanges, and the other a co-reactant, etchant, by-product or radical that it may meet. Such reactions run where doses overlap, and are only analogues of those on a surface. The reaction was listed by rule, so the same pair may react faster in another way, and its molecules may never have been made. Each is taken as a monomer, though some, such as BH3 and many of Al's, dimerise. Formulas show which atoms are joined, and no multiple bonds.", "method": {"program": "PySCF 2.15.1, in Gaussian basis sets with density fitting. Elements beyond Kr have scalar-relativistic core potentials, and lighter ones no relativity.", "search": "The learned potential OrbMol-v2 searched each molecule's shapes, conformers and spins. It sought the path from random guesses with the bonds half made, and by drawing the free molecules together, and followed each saddle down on both sides. Isomers of one complex are taken to interconvert freely.", "structures": "The lowest few forms of each molecule and the lowest path's saddles were relaxed in ωB97X-D3(BJ), in def2-TZVP with def2-SVP on C and H. So were that path's intermediates, and the reactants' complex and the deepest one where the potential binds them by over 34 kJ/mol, in one whole spin. That functional also gave the harmonic vibrations (by finite differences), the dipoles, the Mayer bond orders and the Hirshfeld charges, whose free atoms are spherical, spin-restricted Hartree–Fock ones.", "energies": "Single points on those structures in def2-TZVPD, with no counterpoise correction. ωB97M-V is the main method, and each molecule has the spin that is lowest in it. Open shells are unrestricted, and so is a singlet saddle, pair's complex or molecule with a partly filled d shell, where ωB97X-D3(BJ) finds that lower. Those states were tested for stability only in that functional, from which the others start. The d⁰ molecules of Cr, Ru and Os were tested too, unless a doubt says otherwise, but are taken as open shells only where all four functionals prefer that by 8 kJ/mol or more, since exact exchange favours it. Other singlet molecules are restricted and untested. r²SCAN has no exact exchange, and usually puts barriers too low. Spin–orbit coupling is left out, but for the levels of free O, OH and halogen atoms, which are from separate first-order PBE0 runs in our DFT code.", "thermal_terms": "Ideal gases at 1 bar, of rigid rotors with unscaled harmonic vibrations, each in one conformer. The entropy of modes under about 100 cm⁻¹ is damped by Grimme's formula. All the methods share these terms.", "rates": "Transition-state theory from the free reactants over each saddle, with Eckart's tunnelling. That is in series with their meeting, as hard spheres 5 Å across, and with the products' parting, by detailed balance with such a meeting (or for a single product, with its falling apart at kT/h). They're forward rates, in the limit of high pressure, with any complex in a steady state. An error of 10 kJ/mol changes one eightfold at 300 °C. The shared entropies' error can be tenfold too, and isn't in the spread."}, "known_errors": ["Against measurements on small molecules, ωB97M-V missed three of our five marks. Its reaction enthalpies are off by 7 kJ/mol on average (8%) in 27 cases with no transition metal, which passed, and by 20 (24%) in 14 with one, which missed. Its 16 rates of abstraction are off threefold on average, which passed. Its 12 other rates are off twentyfold, and their changes between like cases by 106%, which missed. The worst are its only two of transition metals: Ti(NMe2)4 with NH3 is ten million times too slow, for no known reason, and Fe(CO)4 with H2, which changes spin, 20,000 times too fast. Its 20 activation energies are off by 7 kJ/mol (42%), which missed. In that order CCSD(T), which lacks that Ti case, is off by 6%, 16%, elevenfold, eightfold and 21%. Four more cases have no calculated rate. Nearly all the rates are of silanes and germanes, and none is of Mo, W, Ru, Rh or Ir, nor of an exchange between centres, a silylation, an addition to an oxo or a transfer of O.", "In 47 random cases with a rate, most of them small, a separate search from other random starts gave one over ten times higher in 1 (2%), by 300,000 times, and over ten times lower in 2.", "DFT refines only the potential's lowest saddle for a stage, unless that fails. "], "molecules": {"Ir(acac)(cod)": {"spin": "singlet", "reacting_bonds": ["Ir–O 2.06 Å, order 0.44; summed over that group's 2 donor atoms, 0.87"], "charges_e": ["Ir +0.20"], "dipole_D": 1.87, "symmetry_number": 2}, "HN(CH3)2": {"spin": "singlet", "reacting_bonds": ["H–N 1.01 Å, order 0.98"], "dipole_D": 1.07, "symmetry_number": 1}, "Ir(N(CH3)2)(cod)": {"spin": "singlet", "reacting_bonds": ["Ir–N 1.94 Å, order 0.84"], "charges_e": ["Ir +0.25"], "dipole_D": 0.5, "symmetry_number": 1}, "Hacac": {"spin": "singlet", "reacting_bonds": ["H–O 1.01 Å, order 0.86"], "dipole_D": 3.23, "symmetry_number": 1}}, "reaction_enthalpy_at_298_K_kJ_mol": {"ωB97M-V": 167.1, "PW6B95-D3(BJ)": 159.8, "PBE0-D3(BJ)": 152.6, "r²SCAN-D4": 157.1, "range": "14.5 kJ/mol, 9% of their mean size", "signs": "agree"}, "of_which_zero_point_kJ_mol": -6.2, "reaction_entropy_at_298_K_J_mol_K": 27.0, "ωB97M-V_reaction_free_energy_at_1_bar_kJ_mol": {"100 °C": 157.0, "200 °C": 154.2, "300 °C": 151.5, "400 °C": 148.7}, "paths": [{"whole_spin": "singlet", "tries": 72, "path": "The lowest found. A lower one may exist.", "stages": [{"no_barrier": "On the potential the free products can fall together into the reactants' complex with no barrier. ωB97X-D3(BJ) single points at 19 places on that approach, from +10 to -211 kJ/mol over those molecules in their lowest spins, show none over 4 kJ/mol, though one between two of them wouldn't show, and that functional and basis tend to bind more than ωB97M-V does."}], "lowest_complexes_found": [{"what": "the reactants' complex", "enthalpy_over_the_free_reactants_at_298_K_kJ_mol": {"ωB97M-V": -24.5, "PW6B95-D3(BJ)": -14.0, "PBE0-D3(BJ)": -17.6, "r²SCAN-D4": -19.4, "range": "10.5 kJ/mol, 56% of their mean size", "signs": "agree"}, "entropy_at_298_K_J_mol_K": -173.0, "parting": ["Ir–O 2.08 Å, order 0.40; summed over that group's 2 donor atoms, 0.71", "H–N 1.02 Å, order 0.93"], "forming": ["Ir–N 2.38 Å, order 0.21", "H–O 2.53 Å, order 0.00"], "charge_on_the_first_reactants_atoms_e": -0.16}]}], "rates": {"no_saddle": "The methods enter only by the reaction's free energy, so their agreement says nothing of the rate's error.", "°C": [100, 200, 300, 400], "log10_rate_constant_cm3_per_molecule_and_s": {"ωB97M-V": [-31.6, -26.6, -23.3, -21.0], "PW6B95-D3(BJ)": [-30.6, -25.8, -22.6, -20.4], "PBE0-D3(BJ)": [-29.5, -25.0, -22.0, -19.9], "r²SCAN-D4": [-30.2, -25.5, -22.4, -20.2], "range": [2.1, 1.6, 1.3, 1.1]}, "ωB97M-V_log10_chance_per_collision": [-22.1, -17.2, -13.9, -11.7], "ωB97M-V_limited_at_300_°C_by": "the products' parting, so this is only a ceiling, and the need to line up can make the real rate far lower"}, "run_times": ["search over shapes, conformers and spins, with the learned potential OrbMol-v2, 2 runs (30 to 35 atoms): 153 to 185 s each on 16 vCPUs (AMD EPYC).", "ωB97X-D3(BJ) relaxations and vibrations, and single points in four functionals, in PySCF, 2 runs (30 to 35 atoms): 3,179 to 6,619 s each on 16 vCPUs (AMD EPYC).", "search over shapes, conformers and spins, with the learned potential OrbMol-v2, 2 runs (10 to 15 atoms): 25 to 67 s each on 4 vCPUs (AMD EPYC).", "ωB97X-D3(BJ) relaxations and vibrations, and single points in four functionals, in PySCF (10 atoms): 95 s on 4 vCPUs (AMD EPYC).", "ωB97X-D3(BJ) relaxations and vibrations, and single points in four functionals, in PySCF (15 atoms): 399 s on 8 vCPUs (AMD EPYC).", "search for a reaction's path, with the learned potential OrbMol-v2 (45 atoms): 3,244 s on 16 vCPUs (AMD EPYC).", "ωB97X-D3(BJ) single points along a path, in PySCF (45 atoms): 2,731 s on 32 vCPUs (AMD EPYC).", "ωB97X-D3(BJ) relaxation of a complex, its vibrations, and single points in four functionals, in PySCF (45 atoms): 11,451 s on 32 vCPUs (AMD EPYC)."]}